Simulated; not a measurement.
{"formula": "FeCo5Pt12", "space_group": "Cmmm", "property": "orbital make-up of the electronic states", "method": {"name": "r²SCAN, with Löwdin's projections of the states", "program": "our DFT code", "known_error": "In our tests on 61 crystals, our DFT code and VASP agreed within 0.05 eV on a centre and 1 point on a share nine times in ten, but another choice of orbitals often changes a share by 10 to 60% of itself, and typically moves a centre by 0.1 eV, or by 0.3 for an early metal's d and 0.7 for a metal's p."}, "notes": ["Our DFT code projects the states on free atoms' orbitals, made orthogonal by Löwdin's method, and our own script averages over energy, so counts and shares are approximate.", "A shell's centre is the mean energy of the middle 80% of its filled states, over all its element's atoms, and its marks are the means around their 10% and 90% points. Its count includes its share of the bonds, so a formally empty shell has one too.", "Energies are from the Fermi level, and states are counted down to −12 eV. A shell may have gaps between its marks, so its centre is a mean and needn't be a level. Weight in a distant band can pull a mark far out, and the centre too.", "Densities of states are of both spins, and are converged to about 5%, except beside narrow peaks and in dips. Those at the Fermi level are averaged over about 0.1 eV, so beside a steep edge they take in its tail.", "The rest of the states lies in shells that aren't named, such as most elements' outer s, or in no orbital, as between the atoms. Most metals' empty p shells aren't projected on, so their neighbours' counts and shares take in part of that weight.", "These states are calculated without spin–orbit coupling, which would split Pt 5d.", "The remaining notes are on the crystal's structure and ground state.", "r²SCAN can give a metal moments that are too large, or that the real one lacks, and can choose the wrong order."], "structure": {"cell": {"a": 11.448, "b": 11.534, "c": 3.844}, "sites": [["Fe", "2a", 0, 0, 0], ["Co", "2c", 0.5, 0, 0.5], ["Co", "4i", 0, 0.3368, 0], ["Co", "4j", 0, 0.1678, 0.5], ["Pt", "4g", 0.3413, 0, 0], ["Pt", "4h", 0.1571, 0, 0.5], ["Pt", "8p", 0.157, 0.1675, 0], ["Pt", "8q", 0.1578, 0.3336, 0.5]], "relaxed_in": "r²SCAN", "starting_structure": "a guess, made by putting other elements into another crystal's structure, and relaxing or resizing it with learned potentials"}, "values": {"filled_shells": {"Fe 3d": {"electrons_per_atom": 6.4, "centre_eV": -3.84, "lower_mark_eV": -5.9, "upper_mark_eV": -1.2}, "Co 3d": {"electrons_per_atom": 7.6, "centre_eV": -2.75, "lower_mark_eV": -5.1, "upper_mark_eV": -0.6}, "Pt 5d": {"electrons_per_atom": 9.0, "centre_eV": -3.48, "lower_mark_eV": -6.1, "upper_mark_eV": -1.0}}, "states_at_the_fermi_level_per_eV_per_atom": 0.53, "mean_states_per_eV_per_atom_in_ranges_from_the_fermi_level": {"−1.5 to 0 eV": 1.26, "−0.3 to 0 eV": 0.67, "0 to 0.3 eV": 0.55, "0 to 1.5 eV": 0.79}, "shares_at_the_fermi_level_percent": {"Pt 5d": 43, "Co 3d": 39, "Fe 3d": 4, "the rest": 15}, "states_at_the_fermi_level_per_eV_per_atom_of_its_element": {"Fe 3d": 0.33, "Co 3d": 0.75, "Pt 5d": 0.34}}, "ground_state": {"method": "r²SCAN", "program": "our DFT code", "energy_above_hull_meV_per_atom": 0, "magnetic_order": "ferromagnetic"}, "notes_on_the_results": {"notes": ["Within 1.5 eV of the Fermi level the density of states, per eV and atom and averaged over about 0.1 eV, is highest (1.77) at the lower end of that range. Within 1.5 eV of the Fermi level it is lowest (0.50) at +0.10 eV."]}, "run_times": {"this_property": ["Our DFT code, r²SCAN single point with density of states (18 atoms, 225 k-points, 1,088-point k-mesh for the density of states, spin-polarised): 3.2 min on 16 vCPUs (Intel Xeon)."]}}